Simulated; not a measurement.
{"formula": "Ra4Pd", "space_group": "P2/m", "property": "Bader charges", "method": {"name": "r²SCAN+rVV10, with Bader's analysis of the density", "program": "our DFT code", "known_error": "In our tests on over 100 crystals, our DFT code's and VASP's mean charges of an element differed by 0.01 e in the median, and by about 0.3 e at most, in perchlorates, where our DFT code's match a calculation with all the electrons."}, "notes": ["Sites are numbered by element in the order of the structure's list, and are given only where an element's atoms differ by 0.05 e or more.", "A Bader charge is not an oxidation state: in a salt it's usually smaller, and in an alloy it also counts how the atoms share the space.", "Our own script averages the atoms' charges, and gives any maximum of the density on a bond between two like atoms of a non-metal or metalloid to those atoms.", "Electrons between the atoms, as in an electride, count as an atom's unless the density has a maximum there.", "The values leave out spin–orbit coupling.", "The remaining notes are on the crystal's structure and ground state.", "Nearly all the compounds of Ra from which the hull is built are copies of like elements' compounds, so a missing competing phase is likelier than usual."], "values": {"mean_charges_e": {"Ra": 0.44, "Pd": -1.76}, "charges_of_unlike_sites_e": {"Ra1": 0.32, "Ra2": 0.56}, "mean_basin_volumes_Å3": {"Ra": 61.6, "Pd": 43.1}}, "structure": {"cell": {"a": 7.706, "b": 4.757, "c": 7.897, "beta": 91.91}, "sites": [["Ra", "2m", 0.2563, 0, 0.6919], ["Ra", "2n", 0.2245, 0.5, 0.1781], ["Pd", "1a", 0, 0, 0]], "relaxed_in": "r²SCAN+rVV10", "starting_structure": "a guess, made by putting other elements into another crystal's structure, with its cell estimated from like compounds, by learned potentials and a fit to DFT's volumes"}, "ground_state": {"method": "r²SCAN+rVV10", "program": "our DFT code", "energy_above_hull_meV_per_atom": 0, "magnetic_order": "none"}, "run_times": {"this_property": ["Our DFT code, r²SCAN+rVV10 single point with Bader charges (5 atoms, 320 k-points): 31 s on 16 vCPUs (Intel Xeon)."]}}